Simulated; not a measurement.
{"property": "nucleation of a metal on a surface: a small cluster, flat against heaped", "metal": "In", "atoms": 4, "substrate": "bare rutile TiO₂(110)", "series": ["In clusters on bare rutile TiO₂(110), by the number of atoms", "Clusters of 4 atoms on bare rutile TiO₂(110), by the metal", "Clusters of 4 In atoms, by the substrate"], "slab": "The slab was cut from the bulk crystal, with 3 trilayers, of which the lowest is held. Its back has split water, which stands in for the crystal below. Its cell has 126 atoms. Binding on this face swings with the number of layers. The slab's highest filled level lies in its lower half, about 0.3 eV inside the upper half's gap.", "method": "Plane-wave PAW DFT, with a dipole correction, a 2×2 k-mesh and 0.03 eV of Gaussian smearing, from which the energies are extrapolated to none. r²SCAN+rVV10 (cutoff 570 eV) chose the structures. PBEsol (510 eV) and rev-vdW-DF2 (510 eV) relaxed those again wherever they give a value, with no wider search. All are on r²SCAN+rVV10's lattice. HSE06+D3(BJ) (510 eV) gives single points on r²SCAN+rVV10's structures. In the DFT code each final energy had a search for lower electronic states with collinear spins, which doesn't try every magnetic order. There is no spin–orbit, zero-point or thermal term, and no vibrations were calculated. The free atom is in each method's lowest state, which needn't be the real atom's.", "search": "The learned potentials PET-MAD-S v1.6.0 and PET-OMat-S v1.0.0 (with D3) and a third one relaxed 450 random, grown and altered starts, and any that split or came within 4.3 Å of its periodic image was dropped. r²SCAN+rVV10 at 450 eV on a 1×1 k-mesh shifted off Γ began to relax 22 of their low structures, and went on with 8, of which 3 had the full settings. A potential also chose some of the relaxations' steps, but every structure here ends on DFT's own forces (at most 0.06 eV/Å, or 0.08 in the other relaxed methods).", "definitions": "A cluster is heaped if an atom sits on top of others, or stands over 1.2 Å above one and clearly further from the slab, so an upright one counts. Any other is called flat, and can be tilted, puckered or even three-dimensional. Either may be a saddle. One under which a bond of the slab has parted counts apart, as reacted. Reactions, alloying and defects weren't searched for. But for their difference, the energies are of the lower of flat and heaped, and a positive binding is a gain.", "known_errors": "This method missed our own marks against measurements. In r²SCAN+rVV10, dimers' binding on metals had a median error of 47% (0.09 eV; always guessing the measured median gives 34%), too strong in 6 of 14, with the right sign in 10 of 11 changes over 0.1 eV. Lone atoms' binding, nearly all on metals, had a median error of 26% (0.53 eV; always guessing the measured median gives 15%), too strong in 21 of 26, with the right sign in 48 of 62 changes over 0.1 eV. Whether the flat cluster of six is the lower gave the observed wetting in 50 of 59 pairs, and wrongly said 'wets' in 9 and 'does not wet' in 0, while guessing that metals alone are wetted gets 50. No nitride, silica or passivated face was among these. A search of twice the effort from another seed, on 25 random pairs of this sort, ended over 0.1 eV lower for 8 of 129 structures and as much higher for 1 (by at most 1.2 eV, or 11% of that one's binding against free atoms). It found 6 forms that the first hadn't, and missed 3. With a denser mesh (and a metal one layer thicker) or a wider sheet, the binding per atom of 12 clusters of four against free atoms moved by at most 0.09 eV (2%). Heaped less flat moved by at most 0.11 eV (10% of its mean size), but for one case whose new search missed the lowest heap, by 2.0 eV.", "doubts": ["Some of these results are doubtful; see the notes after them."], "energies_eV": {"heaped less flat, for the whole cluster (positive if flat is lower)": {"r²SCAN+rVV10": 0.5, "PBEsol": 0.32, "rev-vdW-DF2": 0.7, "HSE06+D3(BJ)": 0.45}, "binding per atom, against lone adatoms": {"r²SCAN+rVV10": -0.32, "PBEsol": -0.37, "rev-vdW-DF2": -0.42, "HSE06+D3(BJ)": -0.15}, "binding of the last atom, against a lone adatom": {"r²SCAN+rVV10": -0.53, "PBEsol": -0.62}, "binding per atom, against free atoms": {"r²SCAN+rVV10": 2.4, "PBEsol": 2.32, "rev-vdW-DF2": 2.26, "HSE06+D3(BJ)": 2.24}, "binding against two clusters, of 2 and 2 atoms": {"r²SCAN+rVV10": -0.57, "PBEsol": -0.69, "HSE06+D3(BJ)": -0.43}}, "agreement_on_the_sign": {"heaped less flat, for the whole cluster (positive if flat is lower)": "all 4 methods agree", "binding per atom, against lone adatoms": "all 4 methods agree"}, "structures_in_r²SCAN+rVV10": {"surface_cell_ang": [[10.97, 0.0], [3.31, 10.46]], "flat": {"shape": "planar", "raised_atoms": 0, "distances_between_neighbours_ang": [3.16, 3.76, 3.78], "each_atom's_nearest_in_the_slab_ang": ["O 2.37, O 2.37, O 2.38", "O 2.29, O 2.35, O 2.61", "O 2.33, O 2.34, O 2.51", "O 2.35, O 2.36, O 2.49"], "heights_over_the_clean_slab's_highest_atom_but_H_ang": [1.27, 1.5, 1.44, 1.27], "largest_move_of_a_slab_atom_but_H_ang": 0.4, "bader_charge_e": 2.99, "atoms'_Hirshfeld_moments_muB": [0.0, 0.0, 0.0, 0.0], "moment_of_the_cell_muB": -2.5, "work_function_eV": 3.74, "binding_within_the_cluster_lifted_off_and_frozen_eV": 2.97, "binding_of_that_frozen_cluster_to_the_slab_eV": 6.61, "distance_to_its_periodic_image_ang": 4.6, "atoms_from_its_middle_ang": ["In 1.61 -0.92 -0.10", "In -0.61 2.13 0.13", "In -4.37 2.33 0.07", "In 3.37 -3.54 -0.10"], "nearest_slab_atoms_ang": ["O -0.17 3.85 -1.31", "O -4.85 0.51 -1.29", "O -2.48 2.19 -1.30", "O 1.42 -2.96 -1.28", "O 3.69 -3.77 -2.43", "O 3.64 -1.34 -1.24", "O 1.36 -0.57 -2.44", "O -4.84 2.92 -2.33", "O -0.10 1.39 -2.32", "Ti -1.42 3.19 -2.61", "Ti -3.66 1.20 -2.68", "Ti 2.52 -2.21 -2.83"]}, "heaped": {"shape": "three-dimensional", "raised_atoms": 1, "distances_between_neighbours_ang": [3.05, 3.2, 3.25, 3.33, 3.89], "each_atom's_nearest_in_the_slab_ang": ["O 2.19, O 2.33, O 2.35", "O 4.44", "O 2.12, O 2.35, O 2.37", "O 2.17, O 2.24, O 2.34"], "heights_over_the_clean_slab's_highest_atom_but_H_ang": [1.25, 3.38, 1.26, 1.2], "largest_move_of_a_slab_atom_but_H_ang": 0.38, "bader_charge_e": 2.82, "atoms'_Hirshfeld_moments_muB": [0.0, 0.0, 0.0, 0.0], "moment_of_the_cell_muB": 2.5, "work_function_eV": 3.35, "binding_within_the_cluster_lifted_off_and_frozen_eV": 4.45, "binding_of_that_frozen_cluster_to_the_slab_eV": 4.63, "distance_to_its_periodic_image_ang": 6.5, "atoms_from_its_middle_ang": ["In 0.85 2.29 -0.52", "In 0.27 -0.21 1.61", "In -1.83 0.43 -0.52", "In 0.72 -2.51 -0.57"], "nearest_slab_atoms_ang": ["O -3.54 0.78 -1.72", "O 2.53 -2.79 -1.74", "O 1.11 4.13 -1.67", "O 0.24 -4.41 -1.67", "O 1.15 1.70 -2.75", "O 0.25 -2.02 -2.82", "O -1.18 2.39 -1.69", "O -1.21 -0.05 -2.73", "Ti -2.51 1.71 -3.07", "Ti -0.10 3.45 -3.07", "Ti 1.49 -3.71 -3.19"]}}, "states_in_HSE06+D3(BJ)": {"flat": {"moment_of_the_cell_muB": -4.0, "highest_filled_and_lowest_empty_level_on_the_mesh_from_the_vacuum_eV": [-3.65, -3.52]}, "heaped": {"moment_of_the_cell_muB": 4.0, "highest_filled_and_lowest_empty_level_on_the_mesh_from_the_vacuum_eV": [-3.26, -3.13]}, "clean slab": {"band_edges_from_the_vacuum_on_a_2x2_mesh_through_Gamma_eV": [-8.27, -4.88]}, "D3's_part_of_heaped_less_flat_which_can_jump_with_coordination_eV": 0.15}, "lone_adatom": {"binding_against_the_free_atom_eV": {"r²SCAN+rVV10": 2.72, "PBEsol": 2.68, "rev-vdW-DF2": 2.68, "HSE06+D3(BJ)": 2.39}, "in_r²SCAN+rVV10": {"each_atom's_nearest_in_the_slab_ang": ["O 2.29, O 2.29"], "heights_over_the_clean_slab's_highest_atom_but_H_ang": [1.82], "largest_move_of_a_slab_atom_but_H_ang": 0.25, "bader_charge_e": 0.8, "atoms'_Hirshfeld_moments_muB": [0.0], "moment_of_the_cell_muB": 0.0, "work_function_eV": 4.33}}, "free_atom's_unpaired_electrons": {"r²SCAN+rVV10": 1.0, "PBEsol": 1.0, "rev-vdW-DF2": 1.0, "HSE06+D3(BJ)": 1.0}, "clean_slab_in_r²SCAN+rVV10": {"band_edges_from_the_vacuum_on_a_2x2_mesh_through_Gamma_eV": [-7.53, -5.3]}, "other_runs": "Those of the lone adatom, the clean slab and the other references are in this pair's record of two atoms, and each smaller cluster's in its own.", "notes_on_the_results": {"doubts": ["With 4 In a learned potential gave a lower structure that came too near its periodic image, such as an endless chain, so a larger cell may hold a lower and longer shape.", "The program questioned the state or energy of the lone adatom in HSE06+D3(BJ) (excitonic_instability), the flat cluster of 3 in PBEsol (unconfirmed_state), the flat cluster in HSE06+D3(BJ) (changed_filling, gap_may_close), the heaped cluster in rev-vdW-DF2 (unconfirmed_state) and the heaped cluster in HSE06+D3(BJ) (changed_filling, gap_may_close, unconfirmed_state)."]}, "run_times": ["relaxations with a learned potential, and not DFT, 5 runs (130 atoms): 1 to 41 s each on one shared H100.", "search for a cluster's structures on the learned potential PET-MAD-S v1.6.0 (130 atoms): 821 s on 8 vCPUs (Intel Xeon).", "search for a cluster's structures on the learned potential PET-OMat-S v1.0.0 (130 atoms): 1,047 s on 8 vCPUs (AMD EPYC).", "r²SCAN+rVV10 points of a first look at a cluster, in the DFT code, 12 runs (130 atoms): 13 to 23 s each on one H100.", "r²SCAN+rVV10 points of a first look at a cluster (first steps chosen on PET-MAD-S v1.6.0, corrected to them), in the DFT code, 5 runs (130 atoms): 24 to 34 s each on one H100.", "r²SCAN+rVV10 points of a first look at a cluster (first steps chosen on PET-OMat-S v1.0.0, corrected to them), in the DFT code, 5 runs (130 atoms): 19 to 23 s each on one H100.", "r²SCAN+rVV10 points that relax a cluster (first steps chosen on PET-OMat-S v1.0.0, corrected to them), in the DFT code, 3 runs (130 atoms): 47 to 99 s each on one H100.", "r²SCAN+rVV10 points that relax a cluster (first steps chosen on PET-MAD-S v1.6.0, corrected to them), in the DFT code, 3 runs (130 atoms): 47 to 71 s each on one H100.", "r²SCAN+rVV10 points that relax a cluster, in the DFT code, 2 runs (130 atoms): 23 to 71 s each on one H100.", "r²SCAN+rVV10 points that relax a cluster, with the search for lower states, in the DFT code (130 atoms): 77 s on one H100.", "r²SCAN+rVV10 points that relax a cluster, with the search for lower states (first steps chosen on PET-OMat-S v1.0.0, corrected to them), in the DFT code, 2 runs (130 atoms): 71 to 121 s each on one H100.", "PBEsol points that relax a cluster, with the search for lower states, in the DFT code (130 atoms): 44 s on one H100.", "rev-vdW-DF2 points that relax a cluster, with the search for lower states, in the DFT code (130 atoms): 59 s on one H100.", "HSE06+D3(BJ) single point of a cluster on its slab, with the search for lower states, in the DFT code, 2 runs (130 atoms): 332 to 351 s each on one H100.", "r²SCAN+rVV10 single points of a cluster lifted off its slab, with the search for lower states, in the DFT code, 2 runs (4 atoms): 19 to 21 s each on one H100.", "PBEsol points that relax a cluster, with the search for lower states (first steps chosen on PET-OMat-S v1.0.0, corrected to them), in the DFT code (130 atoms): 43 s on one H100.", "rev-vdW-DF2 points that relax a cluster, with the search for lower states (first steps chosen on PET-OMat-S v1.0.0, corrected to them), in the DFT code (130 atoms): 82 s on one H100."]}